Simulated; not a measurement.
{"reaction": "WOCl4 + Ga(CH3)3 → WO(CH3)Cl3 + Ga(CH3)2Cl", "what": "Exchange of ligands in the gas: Cl on W changes places with CH3 on the Ga of Ga(CH3)3.", "about": "One reaction of two uncharged molecules in the gas. The first is a precursor for atomic layer or chemical vapour deposition, a fragment of one or the product of its earlier exchanges, and the other a co-reactant, etchant, by-product or radical that it may meet. Such reactions run where doses overlap, and are only analogues of those on a surface. The reaction was listed by rule, so the same pair may react faster in another way, and its molecules may never have been made. Each is taken as a monomer, though some, such as BH3 and many of Al's, dimerise. Formulas show which atoms are joined, and no multiple bonds.", "method": {"program": "PySCF 2.15.1, in Gaussian basis sets with density fitting. Elements beyond Kr have scalar-relativistic core potentials, and lighter ones no relativity.", "search": "The learned potential OrbMol-v2 searched each molecule's shapes, conformers and spins. It sought the path from random guesses with the bonds half made, and by drawing the free molecules together, and followed each saddle down on both sides. Isomers of one complex are taken to interconvert freely.", "structures": "The lowest few forms of each molecule and the lowest path's saddles were relaxed in ωB97X-D3(BJ), in def2-TZVP with def2-SVP on C and H. So were that path's intermediates, and the reactants' complex and the deepest one where the potential binds them by over 34 kJ/mol, in one whole spin. That functional also gave the harmonic vibrations (by finite differences), the dipoles, the Mayer bond orders and the Hirshfeld charges, whose free atoms are spherical, spin-restricted Hartree–Fock ones.", "energies": "Single points on those structures in def2-TZVPD, with no counterpoise correction. ωB97M-V is the main method, and each molecule has the spin that is lowest in it. Open shells are unrestricted, and so is a singlet saddle, pair's complex or molecule with a partly filled d shell, where ωB97X-D3(BJ) finds that lower. Those states were tested for stability only in that functional, from which the others start. The d⁰ molecules of Cr, Ru and Os were tested too, unless a doubt says otherwise, but are taken as open shells only where all four functionals prefer that by 8 kJ/mol or more, since exact exchange favours it. Other singlet molecules are restricted and untested. r²SCAN has no exact exchange, and usually puts barriers too low. Spin–orbit coupling is left out, but for the levels of free O, OH and halogen atoms, which are from separate first-order PBE0 runs in our DFT code.", "CCSD(T)": "On restricted Hartree–Fock orbitals with a frozen core, in def2-TZVPP, plus MP2's change on going to def2-QZVPP. It isn't extrapolated to a complete basis. Transition metals' outer s and p shells, and the d shells of Ga to Br and In to I, are correlated in these valence bases with no counterpoise correction, which overbinds their saddles and complexes (by up to 26 kJ/mol, or 39%, in a few tests in MP2).", "thermal_terms": "Ideal gases at 1 bar, of rigid rotors with unscaled harmonic vibrations, each in one conformer. The entropy of modes under about 100 cm⁻¹ is damped by Grimme's formula. All the methods share these terms.", "rates": "Transition-state theory from the free reactants over each saddle, with Eckart's tunnelling. That is in series with their meeting, as hard spheres 5 Å across, and with the products' parting, by detailed balance with such a meeting (or for a single product, with its falling apart at kT/h). They're forward rates, in the limit of high pressure, with any complex in a steady state. An error of 10 kJ/mol changes one eightfold at 300 °C. The shared entropies' error can be tenfold too, and isn't in the spread."}, "known_errors": ["Against measurements on small molecules, ωB97M-V missed three of our five marks. Its reaction enthalpies are off by 7 kJ/mol on average (8%) in 27 cases with no transition metal, which passed, and by 20 (24%) in 14 with one, which missed. Its 16 rates of abstraction are off threefold on average, which passed. Its 12 other rates are off twentyfold, and their changes between like cases by 106%, which missed. The worst are its only two of transition metals: Ti(NMe2)4 with NH3 is ten million times too slow, for no known reason, and Fe(CO)4 with H2, which changes spin, 20,000 times too fast. Its 20 activation energies are off by 7 kJ/mol (42%), which missed. In that order CCSD(T), which lacks that Ti case, is off by 6%, 16%, elevenfold, eightfold and 21%. Four more cases have no calculated rate. Nearly all the rates are of silanes and germanes, and none is of Mo, W, Ru, Rh or Ir, nor of an exchange between centres, a silylation, an addition to an oxo or a transfer of O.", "In 47 random cases with a rate, most of them small, a separate search from other random starts gave one over ten times higher in 1 (2%), by 300,000 times, and over ten times lower in 2.", "DFT refines only the potential's lowest saddle for a stage, unless that fails. "], "molecules": {"WOCl4": {"spin": "singlet", "reacting_bonds": ["W–Cl 2.28 Å, order 1.10"], "charges_e": ["W +0.69"], "dipole_D": 0.46, "symmetry_number": 4}, "Ga(CH3)3": {"spin": "singlet", "reacting_bonds": ["Ga–C 1.97 Å, order 1.03"], "charges_e": ["Ga +0.52"], "dipole_D": 0.0, "symmetry_number": 6}, "WO(CH3)Cl3": {"spin": "singlet", "reacting_bonds": ["W–C 2.14 Å, order 1.02"], "charges_e": ["W +0.69"], "dipole_D": 1.66, "symmetry_number": 1}, "Ga(CH3)2Cl": {"spin": "singlet", "reacting_bonds": ["Ga–Cl 2.17 Å, order 1.04"], "charges_e": ["Ga +0.53"], "dipole_D": 2.94, "symmetry_number": 2}}, "reaction_enthalpy_at_298_K_kJ_mol": {"ωB97M-V": -53.7, "PW6B95-D3(BJ)": -47.6, "PBE0-D3(BJ)": -47.9, "r²SCAN-D4": -43.2, "CCSD(T)": -48.7, "range": "10.5 kJ/mol, 22% of their mean size", "signs": "agree"}, "of_which_zero_point_kJ_mol": 4.1, "reaction_entropy_at_298_K_J_mol_K": 11.0, "ωB97M-V_reaction_free_energy_at_1_bar_kJ_mol": {"100 °C": -58.1, "200 °C": -59.7, "300 °C": -61.3, "400 °C": -62.9}, "paths": [{"whole_spin": "singlet", "tries": 192, "path": "The lowest found. A lower one may exist.", "stages": [{"no_saddle_in_DFT": "The potential has one between the reactants' complex and an intermediate with both the old and the new bonds. DFT converged no saddle from it.", "electronic_energy_of_the_potentials_saddle_over_the_free_reactants_kJ_mol": {"ωB97M-V": -19.8, "PW6B95-D3(BJ)": -21.2, "PBE0-D3(BJ)": -18.6, "r²SCAN-D4": -18.3, "range": "2.9 kJ/mol, 15% of their mean size", "signs": "agree"}}, {"imaginary_mode_cm-1": "50i", "enthalpy_over_the_free_reactants_at_298_K_kJ_mol": {"ωB97M-V": -5.3, "PW6B95-D3(BJ)": -5.0, "PBE0-D3(BJ)": -2.2, "r²SCAN-D4": 0.4, "range": "5.7 kJ/mol, of values near zero", "signs": "too near zero to tell"}, "of_which_zero_point_kJ_mol": 7.1, "entropy_at_298_K_J_mol_K": -188.5, "parting": ["W–Cl 2.71 Å, order 0.39", "Ga–C 2.54 Å, order 0.15"], "forming": ["W–C 2.25 Å, order 0.89", "Ga–Cl 2.24 Å, order 0.73"], "charge_on_the_first_reactants_atoms_e": -0.12, "structure_Å": "W 0.00 0.00 0.00; Cl 0.91 -1.55 1.42; Cl -1.98 -1.05 -0.10; Cl -0.40 1.26 -1.87; Cl 2.37 1.31 0.17; O -0.21 1.23 1.14; Ga 3.51 0.00 -1.25; C 3.65 0.85 -2.99; H 3.83 0.11 -3.79; H 2.74 1.42 -3.22; H 4.50 1.56 -2.99; C 1.26 -1.14 -1.47; H 2.05 -1.81 -1.10; H 1.53 -0.65 -2.43; H 0.45 -1.84 -1.76; C 4.54 -1.33 -0.26; H 3.97 -1.68 0.61; H 5.47 -0.87 0.10; H 4.80 -2.19 -0.89"}], "lowest_complexes_found": [{"what": "the products' complex", "enthalpy_over_the_free_reactants_at_298_K_kJ_mol": {"ωB97M-V": -119.1, "PW6B95-D3(BJ)": -111.6, "PBE0-D3(BJ)": -108.1, "r²SCAN-D4": -100.4, "range": "18.7 kJ/mol, 17% of their mean size", "signs": "agree"}, "entropy_at_298_K_J_mol_K": -173.5, "parting": ["W–Cl 2.67 Å, order 0.47", "Ga–C 3.81 Å, order 0.00"], "forming": ["W–C 2.14 Å, order 1.08", "Ga–Cl 2.32 Å, order 0.58"], "other_bonds_between_the_two": ["Cl–Ga 2.41 Å, order 0.43"], "charge_on_the_first_reactants_atoms_e": -0.06}, {"what": "an intermediate with both the old and the new bonds", "enthalpy_over_the_free_reactants_at_298_K_kJ_mol": {"ωB97M-V": -14.4, "PW6B95-D3(BJ)": -17.3, "PBE0-D3(BJ)": -15.0, "r²SCAN-D4": -14.0, "range": "3.3 kJ/mol, 22% of their mean size", "signs": "agree"}, "entropy_at_298_K_J_mol_K": -175.9, "parting": ["W–Cl 2.42 Å, order 0.73", "Ga–C 2.07 Å, order 0.67"], "forming": ["W–C 2.64 Å, order 0.41", "Ga–Cl 2.42 Å, order 0.35"], "charge_on_the_first_reactants_atoms_e": 0.09}]}], "rates": {"°C": [100, 200, 300, 400], "log10_rate_constant_cm3_per_molecule_and_s": {"ωB97M-V": [-15.5, -15.5, -15.4, -15.3], "PW6B95-D3(BJ)": [-15.6, -15.5, -15.4, -15.3], "PBE0-D3(BJ)": [-15.9, -15.8, -15.7, -15.5], "r²SCAN-D4": [-16.3, -16.1, -15.9, -15.7], "range": [0.8, 0.6, 0.5, 0.4]}, "ωB97M-V_log10_chance_per_collision": [-5.9, -5.9, -5.9, -5.8], "ωB97M-V_limited_at_300_°C_by": "a saddle", "ωB97M-V_tunnelling_factor_at_the_highest_saddle": [1.0, 1.0, 1.0, 1.0]}, "doubts": ["Some of these results are doubtful; see the notes after them."], "notes_on_the_results": {"doubts": ["A stage of the singlet path has no saddle in DFT, and its rate takes that stage to be no bottleneck.", "Its highest saddle lies below the free reactants in electronic energy, where transition-state theory overstates the rate. No barrier was sought on the way into the complex before it."]}, "run_times": ["search over shapes, conformers and spins, with the learned potential OrbMol-v2, 4 runs (6 to 13 atoms): 19 to 24 s each on 4 vCPUs (AMD EPYC, Intel Xeon).", "ωB97X-D3(BJ) relaxations and vibrations, and single points in four functionals, in PySCF, 2 runs (6 to 9 atoms): 339 to 356 s each on 8 vCPUs (AMD EPYC).", "ωB97X-D3(BJ) relaxations and vibrations, and single points in four functionals, in PySCF, 2 runs (10 to 13 atoms): 248 to 341 s each on 4 vCPUs (Intel Xeon).", "search for a reaction's path, with the learned potential OrbMol-v2, 2 runs (19 atoms): 544 to 968 s each on 16 vCPUs (AMD EPYC).", "ωB97X-D3(BJ) saddle search and vibrations, and single points in four functionals, in PySCF, 2 runs (19 atoms): 1,961 to 2,299 s each on 16 vCPUs (AMD EPYC).", "ωB97X-D3(BJ) relaxation of a complex, its vibrations, and single points in four functionals, in PySCF, 2 runs (19 atoms): 2,759 to 5,482 s each on 16 vCPUs (AMD EPYC, Intel Xeon).", "CCSD(T) in a triple-zeta basis, and MP2 in that and a quadruple-zeta one, in PySCF, 3 runs (6 to 13 atoms): 296 to 892 s each on 8 vCPUs (AMD EPYC, Intel Xeon).", "CCSD(T) in a triple-zeta basis, and MP2 in that and a quadruple-zeta one, in PySCF (9 atoms): 1,103 s on 16 vCPUs (AMD EPYC)."]}